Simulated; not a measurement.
{"material": "P2₁/m V₂O₅(001) on P2₁/c SrBiO₃(011)", "family": "junctions of semiconductors and insulators", "design": {"substrate": "SrBiO3", "film": "V2O5", "fit": 1}, "method": "One abrupt interface between two stoichiometric slabs in vacuum, at 0 K, with the film strained to the substrate. Indices are on the axes of each space group's standard setting. Each crystal was relaxed beforehand in r²SCAN+rVV10 in VASP. The learned potential PET-MAD ranked its faces and endings, and with D3 chose the arrangement, and but for magnetic metals and some other magnets set the film's thinning and inner displacements and each slab's far face, which DFT holds as they are. r²SCAN+rVV10 in our DFT code (PAW, 480 eV, dipole correction) relaxed up to 6 Å on each side of the interface, and the same atoms of each slab alone, for up to three pairs of endings. The values are those of the pair with the highest work of separation less the cost of its two cuts, which is the potential's less what the bare slabs gain in DFT. Band edges are those of the unstrained bulk crystals in HSE06, plus any spin–orbit shift from r²SCAN in VASP, lined up by the atoms' potentials in each slab's middle, and followed to the interface along any field there.", "check_against_measurements": {"summary": "The valence offsets were compared with published measurements on 103 pairs, whatever face was measured, and the conduction offsets on 40, many of them derived from measured gaps. They were 0.91 and 0.93 eV off (root mean square). Half of the valence offsets were within 0.38 eV, but 19 missed by over 1 eV, and the worst by 3.9 eV. Sorted afterwards, those with a face that is said to be made neutral by a partly filled plane, or with a warning of a field, did no better than predicting no change, and those with a gap of over 6 eV were about 1.2 eV off. The work and the dipole are unchecked. About a fifth of the library was added after this comparison: most of its magnets, ordered alloys and semimetals, every crystal of over 24 atoms, and those with Pr, Nd or a noble gas.", "properties": {"valence offset": {"bar": "missed, with a mean error in a change of 0.92 eV, against a bar of 0.35 and 1.76 for predicting no change", "least_change_taken_as_resolved": "0.95 eV"}, "conduction offset": {"bar": "missed, with a mean error in a change of 0.70 eV, against a bar of 0.35 and 1.42 for predicting no change", "least_change_taken_as_resolved": "0.95 eV"}}}, "warnings": ["Spin–orbit coupling may close or invert SrBiO₃'s gap, which these edges don't allow for, so they may be out by a few tenths of an eV.", "Nothing tests how far the two crystals would react in time, or whether this interface could be grown. Other faces, endings or oxygen contents can give very different values."], "caution": "Some of these results are doubtful; see the notes after them.", "substrate": {"formula": "SrBiO3", "space_group": "P2_1/c", "lattice_lengths_A": [5.937, 6.121, 10.35], "face": "(011)", "cells_in_the_ending": 1, "outer_planes_before_relaxing": "Bi, SrO at 0.9 Å, O₃ at 1.2 Å, SrO₂ at 1.6 Å (the cut goes through a plane of Bi₂, and leaves it partly filled, with Bi)", "on_the_relaxed_bare_face": "each element's outermost atom lies at a depth of 0.0 Å for Bi, 0.6 Å for O and 0.9 Å for Sr", "hse06_gap_eV": 1.09, "r2scan_rvv10_gap_without_spin_orbit_coupling_eV": 0.68, "spin_orbit_coupling_included": true, "bare_ionisation_energy_eV": 4.19, "bare_electron_affinity_eV": 3.1}, "film": {"formula": "V2O5", "space_group": "P2_1/m", "lattice_lengths_A": [6.248, 3.549, 6.996], "face": "(001)", "cells_in_the_ending": 1, "outer_planes_before_relaxing": "O, VO at 1.5 Å, O₂ at 2.2 Å, V at 2.8 Å", "on_the_relaxed_bare_face": "each element's outermost atom lies at a depth of 0.0 Å for O and 1.5 Å for V", "note": "The lattice lengths are the unstrained crystal's, and the bare levels the strained film's.", "hse06_gap_eV": 2.83, "r2scan_rvv10_gap_without_spin_orbit_coupling_eV": 1.75, "spin_orbit_coupling_included": false, "bare_ionisation_energy_eV": 9.75, "bare_electron_affinity_eV": 6.91}, "fit": "3 cells of V₂O₅(001) on 1 of SrBiO₃(011), with [100] along [100], in 62.1 Å² and 226 atoms; the film is strained by −1.8% and −5.0% in the plane and +4.8% along its normal", "values": {"valence_offset_eV": -1.87, "conduction_offset_eV": -0.13, "work_of_separation_J_per_m2": 0.73, "shortest_distance_across_A": 2.55, "interface_dipole_eV": 3.68, "alignment": "between types I and II, as the two conduction edges are nearly level"}, "standard_errors": {}, "definitions": {"valence_offset_eV": "The film's valence edge less the substrate's.", "conduction_offset_eV": "The film's conduction edge less the substrate's.", "work_of_separation_J_per_m2": "The energy to part the interface into two relaxed slabs, with the film still strained.", "shortest_distance_across_A": "The shortest distance between an atom of the substrate and one of the film.", "interface_dipole_eV": "How far joining raises the film's levels against the substrate's, from where a common vacuum level puts them."}, "search": ["the learned potential PET-MAD, with D3's dispersion, relaxed 32 placings, and has a work of separation of 0.84 J/m² for this one", "SrBiO₃ ends, before relaxing and in one cell of its face, in Bi, SrO at 0.9 Å, O₃ at 1.2 Å, SrO₂ at 1.6 Å (the cut goes through a plane of Bi₂, and leaves it partly filled, with Bi)", "V₂O₅ ends, before relaxing and in one cell of its face, in O, VO at 1.5 Å, O₂ at 2.2 Å, V at 2.8 Å"], "other_endings": [], "bonding": "shortest distance across 2.55 Å (O–Sr, the film's atom first); contacts within 1.17 times their covalent radii and 0.7 Å of both atoms' shortest: O–Sr 4.8 per nm² at 2.55–2.69 Å", "structure": {"cell_A": [[5.937, 0.0, 0.0], [-0.0, 10.457, 0.0], [0.0, 0.0, 60.48]], "symbols": "Bi O Sr O O O Sr O O Bi Bi O O Sr O O O Sr O Bi Bi O Sr O O O Sr O O Bi Bi O O Sr O O O Sr O Bi Bi O Sr O O O Sr O O Bi Bi O O Sr O O O Sr O Bi Bi O Sr O O O Sr O O Bi Bi O O Sr O O O Sr O Bi Bi O Sr O O O Sr O O Bi Bi O O Sr O O O Sr O Bi O O V O O V O O V O O V O O O O V O O V O O V O O V O O O O V O O V O O V O O V O O O O V O O V O O V O O V O O O O V O O V O O V O O V O O O O V O O V O O V O O V O O O O V O O V O O V O O V O O O O V O O V O O V O O V O O O O V O O V O O V O O V O O", "substrate_atoms": 100, "positions_from_the_learned_potential_A": [[2.87, 5.61, 6.54], [4.18, 4.19, 7.25], [3.03, 1.82, 7.58], [3.54, 7.27, 7.55], [1.29, 9.56, 7.78], [4.26, 10.22, 7.78], [5.91, 7.58, 8.03], [0.68, 2.35, 7.77], [1.33, 5.38, 7.93], [2.96, 9.07, 8.81], [5.84, 3.9, 8.8], [4.31, 2.64, 9.55], [5.21, 5.64, 9.74], [5.9, 0.49, 9.53], [1.85, 7.75, 10.05], [4.66, 8.67, 10.06], [2.43, 0.22, 10.16], [2.8, 5.45, 10.31], [1.18, 3.47, 10.44], [3.0, 2.06, 11.3], [5.91, 7.31, 11.36], [4.83, 0.92, 12.07], [3.05, 9.22, 12.29], [3.58, 4.03, 12.39], [1.25, 5.85, 12.57], [4.08, 6.94, 12.64], [0.08, 3.62, 12.79], [0.62, 8.96, 12.8], [1.72, 1.33, 13.08], [2.97, 5.52, 13.78], [0.0, 0.29, 13.78], [4.22, 9.71, 14.47], [5.32, 2.08, 14.75], [5.86, 7.41, 14.76], [1.86, 4.09, 14.91], [4.69, 5.19, 14.98], [2.35, 7.01, 15.16], [2.89, 1.82, 15.26], [1.11, 10.12, 15.49], [2.97, 8.96, 16.26], [0.0, 3.73, 16.26], [4.83, 7.8, 17.03], [3.05, 5.63, 17.25], [3.58, 0.45, 17.35], [1.25, 2.27, 17.53], [4.08, 3.36, 17.6], [0.08, 0.04, 17.75], [0.62, 5.38, 17.76], [1.72, 8.2, 18.04], [2.97, 1.94, 18.74], [-0.0, 7.16, 18.74], [4.22, 6.13, 19.43], [5.32, 8.95, 19.71], [5.86, 3.83, 19.72], [1.86, 0.51, 19.88], [4.69, 1.61, 19.94], [2.35, 3.42, 20.13], [2.89, 8.7, 20.23], [1.11, 6.53, 20.45], [2.97, 5.37, 21.22], [0.0, 0.15, 21.22], [4.83, 4.21, 21.99], [3.05, 2.05, 22.21], [3.58, 7.32, 22.31], [1.25, 9.14, 22.5], [4.08, 10.24, 22.56], [0.08, 6.92, 22.72], [0.62, 1.8, 22.73], [1.72, 4.62, 23.01], [2.97, 8.81, 23.7], [-0.0, 3.58, 23.7], [4.22, 2.54, 24.39], [5.32, 5.37, 24.68], [5.86, 0.25, 24.69], [1.86, 7.39, 24.84], [4.69, 8.48, 24.91], [2.35, 10.3, 25.09], [2.89, 5.11, 25.19], [1.11, 2.95, 25.41], [2.92, 1.75, 26.17], [5.89, 7.02, 26.17], [4.98, 0.96, 26.9], [2.83, 8.71, 27.47], [3.45, 3.78, 27.28], [1.25, 5.6, 27.11], [4.12, 6.57, 27.26], [5.92, 3.44, 27.52], [0.37, 8.64, 27.47], [1.77, 1.0, 27.89], [2.91, 5.25, 28.64], [5.9, 0.13, 28.56], [4.22, 9.63, 29.21], [5.32, 2.0, 29.62], [5.76, 7.59, 29.92], [1.69, 3.75, 29.58], [4.87, 5.0, 29.59], [2.26, 6.93, 29.5], [2.91, 1.03, 30.16], [1.11, 9.76, 30.0], [5.89, 3.63, 30.83], [5.87, 1.3, 53.94], [2.24, 1.37, 52.52], [0.36, 1.32, 52.45], [0.39, 10.07, 51.83], [4.58, 1.38, 51.5], [3.04, 1.37, 51.03], [2.78, 10.08, 50.49], [1.07, 1.37, 50.11], [0.8, 10.09, 49.59], [5.19, 10.1, 49.08], [3.45, 1.36, 48.74], [3.47, 10.02, 48.15], [1.62, 10.09, 48.11], [0.02, 1.44, 46.62], [3.78, 10.0, 46.62], [2.18, 1.35, 45.14], [0.34, 1.39, 45.08], [0.34, 10.06, 44.45], [4.53, 1.28, 44.21], [3.02, 1.38, 43.65], [2.75, 10.09, 43.13], [1.01, 1.36, 42.78], [0.74, 10.06, 42.26], [5.17, 10.16, 41.69], [3.42, 1.38, 41.46], [3.42, 10.05, 40.83], [1.58, 10.09, 40.77], [5.92, 1.44, 39.29], [3.75, 10.0, 39.28], [2.17, 1.42, 37.78], [0.33, 1.4, 37.77], [0.37, 10.08, 37.14], [4.55, 1.37, 36.84], [3.03, 1.38, 36.3], [2.73, 10.06, 35.84], [1.0, 1.38, 35.41], [0.73, 10.08, 35.0], [5.14, 10.07, 34.49], [3.39, 1.36, 34.23], [3.39, 10.07, 33.61], [1.56, 10.09, 33.46], [3.86, 10.14, 32.1], [5.87, 4.79, 53.94], [2.24, 4.86, 52.52], [0.36, 4.81, 52.45], [0.39, 3.1, 51.83], [4.58, 4.86, 51.5], [3.04, 4.86, 51.03], [2.78, 3.11, 50.49], [1.07, 4.86, 50.11], [0.8, 3.12, 49.59], [5.19, 3.12, 49.08], [3.45, 4.84, 48.74], [3.47, 3.05, 48.15], [1.62, 3.12, 48.11], [0.02, 4.92, 46.62], [3.78, 3.03, 46.62], [2.18, 4.84, 45.14], [0.34, 4.88, 45.08], [0.34, 3.09, 44.45], [4.53, 4.76, 44.21], [3.02, 4.87, 43.65], [2.75, 3.11, 43.13], [1.01, 4.84, 42.78], [0.74, 3.09, 42.26], [5.17, 3.19, 41.69], [3.42, 4.86, 41.46], [3.42, 3.07, 40.83], [1.58, 3.12, 40.77], [5.92, 4.92, 39.29], [3.75, 3.03, 39.28], [2.16, 4.8, 37.89], [0.27, 4.91, 37.77], [0.33, 3.13, 37.06], [4.52, 4.86, 36.84], [2.95, 4.84, 36.43], [2.78, 3.16, 35.74], [1.06, 4.87, 35.38], [0.65, 3.12, 35.02], [5.1, 3.16, 34.39], [3.42, 4.84, 33.64], [3.29, 3.06, 33.5], [1.51, 3.05, 33.43], [3.67, 2.75, 31.95], [5.87, 8.27, 53.94], [2.24, 8.35, 52.52], [0.36, 8.29, 52.45], [0.39, 6.59, 51.83], [4.58, 8.35, 51.5], [3.04, 8.34, 51.03], [2.78, 6.6, 50.49], [1.07, 8.34, 50.11], [0.8, 6.6, 49.59], [5.19, 6.61, 49.08], [3.45, 8.33, 48.74], [3.47, 6.54, 48.15], [1.62, 6.61, 48.11], [0.02, 8.41, 46.62], [3.78, 6.51, 46.62], [2.18, 8.32, 45.14], [0.34, 8.36, 45.08], [0.34, 6.58, 44.45], [4.53, 8.25, 44.21], [3.02, 8.35, 43.65], [2.75, 6.6, 43.13], [1.01, 8.33, 42.78], [0.74, 6.58, 42.26], [5.17, 6.68, 41.69], [3.42, 8.35, 41.46], [3.42, 6.56, 40.83], [1.58, 6.61, 40.77], [5.92, 8.41, 39.29], [3.75, 6.51, 39.28], [2.19, 8.28, 37.79], [0.33, 8.36, 37.78], [0.36, 6.59, 37.19], [4.56, 8.3, 36.82], [3.02, 8.3, 36.32], [2.76, 6.53, 35.73], [1.03, 8.3, 35.4], [0.83, 6.6, 34.81], [5.18, 6.54, 34.39], [3.41, 8.33, 34.14], [3.54, 6.62, 33.41], [1.61, 6.64, 33.3], [4.14, 6.86, 31.95]], "relaxed_positions_A": [[2.87, 5.61, 6.54], [4.18, 4.19, 7.25], [3.03, 1.82, 7.58], [3.54, 7.27, 7.55], [1.29, 9.56, 7.78], [4.26, 10.22, 7.78], [5.91, 7.58, 8.03], [0.68, 2.35, 7.77], [1.33, 5.38, 7.93], [2.96, 9.07, 8.81], [5.84, 3.9, 8.8], [4.31, 2.64, 9.55], [5.21, 5.64, 9.74], [5.9, 0.49, 9.53], [1.85, 7.75, 10.05], [4.66, 8.67, 10.06], [2.43, 0.22, 10.16], [2.8, 5.45, 10.31], [1.18, 3.47, 10.44], [3.0, 2.06, 11.3], [5.91, 7.31, 11.36], [4.83, 0.92, 12.07], [3.05, 9.22, 12.29], [3.58, 4.03, 12.39], [1.25, 5.85, 12.57], [4.08, 6.94, 12.64], [0.08, 3.62, 12.79], [0.62, 8.96, 12.8], [1.72, 1.33, 13.08], [2.97, 5.52, 13.78], [0.0, 0.29, 13.78], [4.22, 9.71, 14.47], [5.32, 2.08, 14.75], [5.86, 7.41, 14.76], [1.86, 4.09, 14.91], [4.69, 5.19, 14.98], [2.35, 7.01, 15.16], [2.89, 1.82, 15.26], [1.11, 10.12, 15.49], [2.97, 8.96, 16.26], [0.0, 3.73, 16.26], [4.83, 7.8, 17.03], [3.05, 5.63, 17.25], [3.58, 0.45, 17.35], [1.25, 2.27, 17.53], [4.08, 3.36, 17.6], [0.08, 0.04, 17.75], [0.62, 5.38, 17.76], [1.72, 8.2, 18.04], [2.97, 1.94, 18.74], [0.0, 7.16, 18.74], [4.22, 6.13, 19.43], [5.32, 8.95, 19.71], [5.86, 3.83, 19.72], [1.86, 0.51, 19.88], [4.69, 1.61, 19.94], [2.35, 3.42, 20.13], [2.89, 8.7, 20.23], [1.11, 6.53, 20.45], [2.97, 5.37, 21.22], [0.0, 0.15, 21.22], [4.83, 4.21, 21.99], [3.05, 2.05, 22.21], [3.58, 7.32, 22.31], [1.25, 9.14, 22.5], [4.08, 10.24, 22.56], [0.08, 6.92, 22.72], [0.62, 1.8, 22.73], [1.72, 4.62, 23.01], [2.97, 8.81, 23.7], [0.0, 3.58, 23.7], [4.22, 2.54, 24.39], [5.32, 5.37, 24.68], [5.86, 0.25, 24.69], [1.86, 7.39, 24.84], [4.69, 8.48, 24.91], [2.35, 10.3, 25.09], [2.89, 5.11, 25.19], [1.11, 2.95, 25.41], [2.93, 1.76, 26.18], [5.89, 7.02, 26.16], [4.95, 0.96, 26.9], [2.83, 8.7, 27.49], [3.43, 3.74, 27.28], [1.26, 5.61, 27.11], [4.11, 6.53, 27.22], [5.92, 3.45, 27.52], [0.37, 8.65, 27.48], [1.75, 1.02, 27.87], [2.91, 5.26, 28.64], [5.9, 0.12, 28.56], [4.22, 9.64, 29.22], [5.33, 2.01, 29.62], [5.77, 7.6, 29.98], [1.69, 3.76, 29.58], [4.88, 5.0, 29.59], [2.29, 6.95, 29.5], [2.91, 1.05, 30.14], [1.13, 9.76, 29.99], [5.89, 3.64, 30.84], [5.84, 1.29, 53.93], [2.22, 1.36, 52.51], [0.34, 1.31, 52.44], [0.37, 10.06, 51.82], [4.56, 1.36, 51.49], [3.02, 1.36, 51.02], [2.76, 10.07, 50.48], [1.05, 1.36, 50.1], [0.77, 10.07, 49.58], [5.17, 10.08, 49.07], [3.43, 1.34, 48.73], [3.45, 10.01, 48.14], [1.6, 10.08, 48.1], [-0.0, 1.42, 46.61], [3.76, 9.98, 46.61], [2.16, 1.34, 45.13], [0.32, 1.37, 45.07], [0.32, 10.05, 44.44], [4.51, 1.26, 44.2], [3.0, 1.37, 43.64], [2.73, 10.07, 43.12], [0.99, 1.34, 42.77], [0.72, 10.05, 42.25], [5.15, 10.15, 41.68], [3.4, 1.36, 41.45], [3.4, 10.03, 40.82], [1.56, 10.08, 40.76], [5.9, 1.42, 39.28], [3.73, 9.98, 39.27], [2.17, 1.41, 37.77], [0.33, 1.39, 37.76], [0.37, 10.08, 37.14], [4.55, 1.37, 36.84], [3.03, 1.38, 36.29], [2.72, 10.07, 35.84], [0.99, 1.38, 35.44], [0.71, 10.08, 35.0], [5.11, 10.08, 34.48], [3.35, 1.36, 34.23], [3.39, 10.07, 33.6], [1.55, 10.09, 33.48], [3.84, 10.14, 32.08], [5.84, 4.77, 53.93], [2.22, 4.84, 52.51], [0.34, 4.79, 52.44], [0.37, 3.09, 51.82], [4.56, 4.85, 51.49], [3.02, 4.84, 51.02], [2.76, 3.1, 50.48], [1.05, 4.84, 50.1], [0.77, 3.1, 49.58], [5.17, 3.11, 49.07], [3.43, 4.83, 48.73], [3.45, 3.04, 48.14], [1.6, 3.1, 48.1], [-0.0, 4.91, 46.61], [3.76, 3.01, 46.61], [2.16, 4.82, 45.13], [0.32, 4.86, 45.07], [0.32, 3.08, 44.44], [4.51, 4.75, 44.2], [3.0, 4.85, 43.64], [2.73, 3.1, 43.12], [0.99, 4.83, 42.77], [0.72, 3.07, 42.25], [5.15, 3.18, 41.68], [3.4, 4.85, 41.45], [3.4, 3.06, 40.82], [1.56, 3.1, 40.76], [5.9, 4.91, 39.28], [3.73, 3.01, 39.27], [2.16, 4.82, 37.87], [0.26, 4.89, 37.75], [0.34, 3.13, 37.09], [4.52, 4.85, 36.85], [2.94, 4.84, 36.41], [2.75, 3.16, 35.73], [1.04, 4.86, 35.4], [0.66, 3.11, 34.98], [5.08, 3.15, 34.38], [3.39, 4.85, 33.65], [3.33, 3.08, 33.49], [1.5, 3.05, 33.43], [3.7, 2.78, 31.94], [5.84, 8.26, 53.93], [2.22, 8.33, 52.51], [0.34, 8.28, 52.44], [0.37, 6.57, 51.82], [4.56, 8.33, 51.49], [3.02, 8.33, 51.02], [2.76, 6.58, 50.48], [1.05, 8.33, 50.1], [0.77, 6.59, 49.58], [5.17, 6.59, 49.07], [3.43, 8.31, 48.73], [3.45, 6.52, 48.14], [1.6, 6.59, 48.1], [-0.0, 8.39, 46.61], [3.76, 6.5, 46.61], [2.16, 8.31, 45.13], [0.32, 8.35, 45.07], [0.32, 6.56, 44.44], [4.51, 8.23, 44.2], [3.0, 8.34, 43.64], [2.73, 6.58, 43.12], [0.99, 8.31, 42.77], [0.72, 6.56, 42.25], [5.15, 6.66, 41.68], [3.4, 8.33, 41.45], [3.4, 6.54, 40.82], [1.56, 6.59, 40.76], [5.9, 8.39, 39.28], [3.73, 6.5, 39.27], [2.18, 8.27, 37.78], [0.32, 8.34, 37.76], [0.35, 6.59, 37.17], [4.56, 8.31, 36.83], [3.02, 8.3, 36.3], [2.75, 6.53, 35.73], [1.02, 8.31, 35.42], [0.79, 6.59, 34.84], [5.15, 6.54, 34.38], [3.39, 8.33, 34.16], [3.52, 6.64, 33.42], [1.59, 6.64, 33.34], [4.09, 6.88, 31.95]], "largest_force_eV_per_A": 0.048}, "notes_on_the_results": {"warnings": ["SrBiO₃'s bare levels, and so the dipole, are those of its partly filled plane, and may be far from a real surface's. So may the line-up, where the crystals hardly bond.", "The joined cell has next to no gap in r²SCAN, so the offsets depend on how the states there are filled."]}, "run_times": ["structure search with the learned potential PET-MAD and D3 (226 atoms): 599 s on 16 vCPUs (AMD EPYC).", "r²SCAN+rVV10 potentials and edges of a bulk crystal in our DFT code, 2 runs (14 to 20 atoms): 6 to 9 s each on 16 vCPUs (AMD EPYC).", "HSE06 band edges of a bulk crystal in our DFT code (20 atoms): 9 s on 60 vCPUs (AMD EPYC).", "HSE06 band edges of a bulk crystal in our DFT code (14 atoms): 11 s on 16 vCPUs (AMD EPYC).", "r²SCAN+rVV10 relaxation of a slab in our DFT code, 3 runs (100 to 226 atoms): 252 to 1,167 s each on 16 vCPUs (AMD EPYC, Intel Xeon).", "r²SCAN+rVV10 single point of a slab in our DFT code, 3 runs (100 to 226 atoms): 55 to 334 s each on 16 vCPUs (AMD EPYC, Intel Xeon)."]}